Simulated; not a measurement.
{"material": "amorphous Sb₁₉Ge₁₈Se₅₃.₅Te₉.₄", "family": "chalcogenide glasses", "design": {"Ge": 18, "As": 0, "Sb": 19, "Si": 0, "Ga": 0, "chalcogens": {"Se": 85, "Te": 15}}, "nominal_atomic_percent": {"Sb": 19, "Ge": 18, "Se": 53.55, "Te": 9.45}, "method": "One small cell of this glass, which a learned potential quenched from the melt. r²SCAN-D3 in the DFT code relaxed the atoms without spin, in a cell whose volume the potential had set, and HSE06 was run on the result. A gap lies between a cell's highest filled and lowest empty levels at Γ. The gap without tail states leaves about four orbitals per hundred atoms out of each band. The formation energy is from the elements' crystals, with no correction. The quench is many orders of magnitude faster than any real melt's, and the glass has no hydrogen or pores, so a deposited film may be denser or lighter. This composition may crystallise or unmix when it is really melted. In tests r²SCAN-D3 lowered the potential's resting cells by 20 to 75 meV/atom, so the potential's structures are approximate.", "check_against_measurements": "None of these values has been checked against measurements.", "atoms_in_the_cell": {"Ge": 15, "Sb": 16, "Se": 45, "Te": 8}, "shows_crystalline_order": false, "formation_energy_ev_per_atom": -0.169, "r2scan_gap_ev": 1.32, "r2scan_gap_without_tail_states_ev": 1.609, "hse06_gap_ev": 1.733, "hse06_gap_without_tail_states_ev": 2.05, "relaxation": {"converged": true, "steps": 19, "energy_change_ev": -2.344, "largest_force_left_ev_per_angstrom": 0.047}, "structure_from_the_learned_potential": {"cubic_cell_side_angstrom": 13.908, "positions_angstrom": {"Ge": [[4.53, 5.366, 12.191], [13.509, 5.982, 5.349], [13.273, 1.615, 10.188], [3.038, 10.906, 11.291], [9.124, 11.981, 3.538], [5.257, 3.866, 9.633], [11.514, 8.202, 3.359], [1.467, 11.031, 4.859], [8.18, 1.03, 5.558], [6.405, 11.914, 12.845], [13.469, 4.865, 8.494], [10.502, 8.112, 7.652], [4.029, 6.289, 1.793], [12.99, 11.915, 3.124], [7.684, 9.652, 6.017]], "Sb": [[6.642, 7.296, 8.587], [11.515, 1.406, 1.15], [1.638, 8.978, 13.613], [10.871, 5.398, 1.225], [7.142, 8.079, 0.861], [6.362, 0.465, 8.377], [10.12, 10.147, 11.08], [8.63, 5.082, 12.21], [5.713, 3.83, 4.318], [12.557, 2.028, 5.471], [0.978, 4.122, 2.827], [6.604, 0.515, 1.356], [9.838, 13.805, 10.523], [13.497, 12.103, 10.895], [4.333, 9.538, 5.298], [0.043, 8.276, 10.049]], "Se": [[3.078, 8.54, 11.461], [1.065, 6.249, 7.33], [0.888, 2.932, 8.953], [5.256, 12.233, 0.984], [8.598, 11.69, 9.639], [7.288, 4.769, 8.817], [2.721, 5.911, 3.736], [13.205, 9.045, 12.423], [12.969, 7.111, 1.861], [5.433, 3.182, 11.936], [8.756, 3.732, 0.495], [5.973, 4.933, 1.95], [1.077, 2.865, 5.123], [9.813, 10.288, 6.653], [13.54, 13.747, 1.69], [6.45, 6.864, 12.442], [7.579, 7.266, 6.127], [8.505, 1.832, 7.773], [12.584, 8.333, 5.474], [1.995, 9.333, 6.417], [8.961, 13.307, 1.596], [10.977, 10.585, 2.589], [8.943, 7.836, 9.764], [4.473, 2.25, 8.116], [4.637, 8.601, 1.526], [12.604, 6.035, 10.353], [0.708, 10.206, 2.773], [13.509, 12.392, 5.419], [10.162, 6.957, 13.157], [2.055, 11.55, 13.342], [8.069, 2.755, 3.927], [2.759, 5.607, 13.756], [10.986, 12.514, 12.466], [1.755, 11.548, 9.425], [12.065, 9.764, 8.978], [5.802, 10.363, 7.334], [6.15, 13.779, 5.823], [5.261, 11.536, 10.782], [0.554, 0.455, 11.857], [3.673, 5.609, 9.967], [11.593, 3.008, 3.223], [8.027, 10.185, 13.277], [9.981, 13.38, 5.262], [3.616, 11.928, 4.536], [7.304, 10.465, 3.786]], "Te": [[11.301, 2.96, 11.303], [9.381, 6.733, 3.363], [12.927, 3.488, 13.533], [4.197, 1.483, 3.593], [11.514, 4.472, 6.732], [7.366, 0.426, 12.435], [2.767, 2.339, 1.44], [12.265, 13.616, 8.66]]}}, "structure_relaxed_by_dft": {"cubic_cell_side_angstrom": 13.908, "positions_angstrom": {"Ge": [[4.473, 5.178, 12.047], [13.425, 6.102, 5.091], [13.462, 1.536, 10.147], [3.269, 10.684, 11.241], [8.781, 12.127, 4.291], [5.025, 3.654, 9.44], [11.392, 8.427, 3.218], [1.299, 11.104, 4.761], [8.491, 1.491, 6.046], [6.463, 11.866, 13.017], [13.492, 4.886, 8.327], [10.327, 8.031, 7.682], [4.231, 6.308, 1.753], [12.816, 11.825, 2.887], [7.415, 9.585, 5.959]], "Sb": [[6.327, 7.289, 8.632], [11.404, 1.419, 1.373], [1.626, 8.801, 13.531], [10.645, 5.505, 1.209], [7.308, 7.913, 0.571], [6.273, 0.156, 8.368], [10.118, 9.98, 11.202], [8.496, 4.878, 11.932], [5.689, 4.025, 4.528], [12.83, 2.127, 5.542], [1.265, 4.17, 2.9], [6.516, 0.807, 1.266], [10.043, 13.59, 10.712], [0.146, 12.153, 11.057], [4.229, 9.825, 5.229], [0.045, 8.231, 9.871]], "Se": [[3.031, 8.314, 11.419], [0.943, 6.386, 7.16], [0.81, 2.865, 8.626], [5.106, 12.506, 0.93], [8.718, 11.562, 9.749], [6.853, 4.728, 8.396], [2.802, 6.29, 3.584], [13.235, 8.81, 12.325], [12.697, 7.239, 1.677], [5.421, 3.016, 11.752], [8.612, 3.521, 0.131], [6.132, 4.902, 2.077], [1.484, 3.085, 5.161], [9.571, 10.166, 6.567], [13.401, 13.646, 1.507], [6.352, 6.666, 12.059], [6.994, 7.254, 6.094], [8.331, 1.719, 8.461], [12.46, 8.362, 5.314], [1.842, 9.452, 6.312], [8.572, 13.903, 2.555], [10.781, 10.671, 2.454], [8.677, 7.777, 9.661], [4.317, 1.915, 8.022], [4.878, 8.558, 1.371], [12.782, 5.932, 10.316], [0.668, 10.275, 2.593], [13.213, 12.313, 5.204], [10.034, 6.773, 12.905], [2.223, 11.395, 13.258], [8.241, 3.429, 4.683], [2.881, 5.565, 13.758], [11.194, 12.122, 12.491], [2.13, 11.518, 9.379], [11.857, 9.678, 9.03], [5.632, 10.484, 7.339], [6.722, 13.797, 5.758], [5.569, 11.034, 10.967], [1.033, 0.625, 11.728], [3.367, 5.31, 9.94], [11.957, 3.145, 3.275], [8.156, 10.294, 13.753], [10.518, 0.448, 5.736], [3.377, 12.201, 4.565], [6.97, 10.448, 3.79]], "Te": [[11.469, 2.717, 11.433], [9.139, 7.15, 3.138], [12.899, 3.294, 13.688], [4.546, 1.456, 3.736], [11.517, 4.469, 6.64], [7.541, 0.225, 12.376], [3.133, 2.407, 1.596], [12.549, 13.378, 8.839]]}}, "run_times": ["a learned potential's quench at 0.5 K/ps in LAMMPS, 4 melts to a run, 4 runs (400 to 401 atoms): 5,885 to 7,632 s each on 4 vCPUs (AMD EPYC).", "a learned potential's quench of 6 small cells in LAMMPS (83 atoms): 365 s on 4 vCPUs (AMD EPYC).", "r²SCAN-D3 relaxation, 6 runs (78 to 84 atoms): 255 to 559 s each on 16 vCPUs (Intel Xeon).", "r²SCAN-D3 single point, 6 runs (78 to 84 atoms): 10 to 25 s each on 16 vCPUs (AMD EPYC, Intel Xeon).", "HSE06 single point, 6 runs (78 to 84 atoms): 30 to 80 s each on 16 vCPUs (AMD EPYC, Intel Xeon)."]}